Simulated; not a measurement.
{"formula": "Cs4NiAs2", "space_group": "R-3m", "property": "effective masses", "method": {"name": "r²SCAN+rVV10 without spin–orbit coupling or phonons, as the bare bands' conductivity masses, averaged over each edge's carriers at 300 K", "program": "The DFT code and BoltzTraP2 26.3.1", "known_error": "We have no test on magnets or on bands as narrow as its holes', whose masses depend strongly on the functional, and whose real carriers often hop as small polarons."}, "notes": ["A carrier's mass is the harmonic mean over directions.", "The distance to the next band is the least at one k-point, among the states within 0.1 eV of the edge.", "The masses are averaged over magnetic domains.", "The moments are held in their order, which a real crystal may have lost at 300 K. Another order, even of nearly the same energy, can halve or double a heavy mass.", "The remaining notes are on the crystal's structure and ground state.", "Without a U, the gap in r²SCAN+rVV10 of a compound with moments on an open d shell can be several times too narrow.", "r²SCAN+rVV10 can choose the wrong magnetic order, or give one to a crystal that really has none."], "caution": "Some of these results are doubtful; see the notes after them.", "structure": {"cell": {"a": 6.091, "c": 27.974}, "sites": [["Cs", "6c", 0, 0, 0.2101], ["Cs", "6c", 0, 0, 0.3678], ["Ni", "3a", 0, 0, 0], ["As", "6c", 0, 0, 0.0793]], "relaxed_in": "r²SCAN+rVV10", "starting_structure": "a guess, made by putting other elements into a known structure and scaling its cell"}, "values": {"electron_mass_mₑ": 2.9, "electron_masses_by_direction_mₑ": {"in the ab plane": 4.2, "along c": 1.8}, "electron_density_of_states_mass_mₑ": 3.1, "effective_density_of_conduction_states_at_300_K_per_cm3": 1.4e+20, "distance_to_the_next_conduction_band_of_its_spin_eV": 0.05, "hole_mass_mₑ": 3.8, "hole_masses_by_direction_mₑ": {"in the ab plane": 4.2, "along c": 3.2}, "hole_density_of_states_mass_mₑ": 3.2, "effective_density_of_valence_states_at_300_K_per_cm3": 1.5e+20, "distance_to_the_next_valence_band_of_its_spin_eV": 0.03}, "ground_state": {"method": "r²SCAN+rVV10", "program": "dft", "energy_above_hull_meV_per_atom": 20, "magnetic_order": "antiferromagnetic"}, "notes_on_the_results": {"notes": ["The gap of these bands, 0.85 eV, is well under HSE06's, 1.69, but HSE06 can overstate the gaps of such compounds, so either may be the nearer.", "The magnetic cell is twice as large as the crystal's primitive cell. That folds the bands, so the next band can be the same one, brought from another wavevector."]}, "run_times": {"this_property": ["r²SCAN+rVV10 single point with band energies, 5 runs (14 atoms, 100 k-points, spin-polarised): from 15 s (bands at 33 k-points) to 3.0 min (bands at 320 k-points) on 16 vCPUs, summing to 6.3 min.", "BoltzTraP2, band interpolation and Boltzmann transport (14 atoms, 16 bands, 350 irreducible k-points): 4 s on 4 vCPUs (AMD EPYC).", "Together these used 1.7 vCPU-hours."]}}